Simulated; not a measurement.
{"title": "Diffusion of Ge through ordered Ta₄N₃, as an interstitial", "series": ["Ge in conducting nitrides, between the sites", "Guests in ordered Ta₄N₃, between the sites"], "method": "Plane-wave PAW DFT in our DFT code, in a neutral periodic cell of the ideal crystal, of fixed size, at 0 K, with no zero-point energy or spin–orbit coupling. The learned potentials PET-MAD-S 1.6 and PET-OMat-S 1.0 proposed starting structures, and give none of the values. r²SCAN relaxed them with quicker settings: a 2×2×2 k-mesh, a smearing of 0.2 eV, coarser grids, larger cores for a host's late metals, and plane waves that fade out around 390 eV. r²SCAN's energies are single points at those structures, on a 6×6×6 mesh (interpolated from a coarser one) with that cutoff at 510 eV and a search for lower electronic and magnetic states, and are extrapolated from a smearing of 0.1 eV to none. PBEsol, RPBE and optB86b-vdW gave single points on the coarse mesh, with spin only where r²SCAN has moments and with those structures stretched to each one's own lattice, and take r²SCAN's correction for the mesh. Tantalum has 13 valence electrons.", "search": "As the barrier was high, each potential first led a narrow search of its own. Since a low form had been set aside, a wider search let a displaced atom go about 6.1 Å from the guest, in place of 4.7. That one isn't kept. In the one that is, the potential found 59 forms and tried 331 paths between them. Over all the searches, r²SCAN made 107 relaxations, screened the saddles that could matter by single points, and made 67 climbing-image elastic bands, from bent starts. No saddle's vibrations were calculated. The search lets the guest push out a host atom that stays near, but adds no other defect to the ideal crystal. This is diffusion through the perfect lattice, while in a real film grain boundaries are often much faster.", "definitions": "The migration barrier is the highest saddle of the lowest path found on which the guest can travel without end, over the defect's lowest form. The highest saddle over the guest's own element is the solution energy plus the barrier. The guest comes from diamond-cubic Ge. A relaxation volume is by how much the defect would swell the crystal at a fixed shape (which the bulk modulus also assumes), and directions are on the conventional cell's three axes.", "known_errors": "Interstitials' barriers in compounds haven't been checked against measurements. In tests, a final mesh 1.6 times as dense moved 9 barriers by 0.01 eV on average (0.4% of their size, and 0.03 eV at most), and 21 vacancies' formation energies by 0.03 eV on average (1.4% of their size, and 0.13 eV at most). Cells of twice the size moved 14 barriers by 0.09 eV on average (3.0% of their size, and 0.39 eV at most), and 12 vacancies' formation energies by 0.07 eV on average (2.3% of their size, and 0.29 eV at most). VASP in our DFT code's place moved 7 barriers by 0.01 eV on average (0.3% of their size, and 0.02 eV at most), and 4 vacancies' formation energies by 0.01 eV on average (0.3% of their size, and 0.02 eV at most). The search can miss a lower path or form. Of 53 routes that a test searched again, twice as hard and with other potentials, 4 ended with a saddle or a resting form over 0.1 eV lower, and 2 with one that much higher, by up to 23% of the barrier. ", "host": {"name": "ordered Ta₄N₃", "structure": "Nb₄N₃ type, which is rock salt with ordered vacancies on a quarter of the nitrogen sites", "space_group": "I4/mmm (139)", "r²SCAN lattice constants, Å": [4.381, 4.381, 8.578], "r²SCAN bulk modulus, GPa": 324, "supercell": "112 sites, at least 12.26 Å from their images", "formation energy, eV per atom": {"r²SCAN": -1.06, "PBEsol": -1.1, "RPBE": -0.75, "optB86b-vdW": -1.09}, "r²SCAN mean Bader charges, e": {"Ta": 1.41, "N": -1.89}}, "values": {"migration barrier, eV": {"r²SCAN": 4.85, "PBEsol": 4.65, "RPBE": 4.47, "optB86b-vdW": 4.68}, "solution energy, eV": {"r²SCAN": 4.48, "PBEsol": 4.21, "RPBE": 4.34, "optB86b-vdW": 4.18}, "highest saddle over the guest's own element, eV": {"r²SCAN": 9.33, "PBEsol": 8.86, "RPBE": 8.81, "optB86b-vdW": 8.86}, "directions": "That barrier is for travel within the (0 0 1) plane or any equivalent."}, "rates": {"about": "Each is log₁₀ of a rate in s⁻¹, as ν exp(−E/kT) with that functional's energy. ν is 15 THz, the frequency in a sine-shaped well of the limiting hop's r²SCAN height, length and mass. That leaves out the entropy and the number of equivalent hops, which can add two or more decades, and an error of 0.1 eV is 0.75 decades at 400 °C.", "one interstitial's passages over the highest saddle": {"100 °C": {"r²SCAN": -52.4, "PBEsol": -49.7, "RPBE": -47.2, "optB86b-vdW": -50.0}, "400 °C": {"r²SCAN": -23.2, "PBEsol": -21.7, "RPBE": -20.3, "optB86b-vdW": -21.8}, "800 °C": {"r²SCAN": -9.6, "PBEsol": -8.7, "RPBE": -7.8, "optB86b-vdW": -8.8}}}, "the lowest form, in r²SCAN": {"form": "The guest lies off the sites, 1.99 Å from the nearest.", "guest's nearest atoms' distances, Å": {"Ta": [2.38, 2.38, 2.44, 2.44, 2.45, 2.45], "N": [3.03, 3.04, 3.04, 3.04, 3.07]}, "guest's Bader charge, e": -1.13, "guest's Bader volume, Å³": 15.6, "guest's moment, μB": 0.0, "relaxation volume, Å³": 15.5, "atoms around the guest (x y z from it, Å)": "Ta 0.12 -0.13 2.37; Ta 0.10 -0.13 -2.37; Ta 0.03 2.44 0.00; Ta -2.44 -0.03 0.00; Ta 0.03 -2.45 0.00; Ta 2.45 -0.03 0.00; N 0.03 2.14 2.15; N 0.03 2.14 -2.15; N -2.15 -0.03 2.15; N -2.15 -0.03 -2.15; N -2.17 2.17 0.00; N 2.22 2.17 0.00; N -2.17 -2.23 0.00; N 2.27 -0.03 -2.15; N 2.27 -0.03 2.14; N 0.02 -2.28 2.14; N 0.02 -2.28 -2.14; N 2.23 -2.23 0.00"}, "the highest saddle, in r²SCAN": {"on a hop in which": "an atom of N moves 1.74 Å", "guest's nearest atoms' distances, Å": {"Ta": [2.38, 2.39, 2.4, 2.42, 2.42, 2.44], "N": [2.88, 2.94, 3.08, 3.08]}, "guest's Bader charge, e": -1.47, "guest's Bader volume, Å³": 16.5, "guest's moment, μB": 0.0, "relaxation volume, Å³": 25.0, "atoms around the guest (x y z from it, Å)": "Ta 0.15 0.10 2.37; Ta 0.37 -0.16 -2.36; Ta -2.39 0.16 0.03; Ta 0.20 -2.41 0.01; Ta 0.10 2.39 -0.37; Ta 2.43 0.12 0.09; N -0.76 1.38 -2.41; N -2.05 -2.10 0.00; N 0.12 -2.11 2.24; N -2.08 2.28 0.02; N 0.11 2.28 2.10; N 2.34 -2.11 0.00; N 0.18 -2.33 -2.13; N 2.26 2.27 -0.02; N 2.43 0.05 -2.21"}, "path": {"about": "Energies here are r²SCAN's with the quicker settings, over form A, which is the lowest with the final ones. These hops can be repeated without end, and each round advances the guest by 4.38 Å along [1 0 0] on average.", "forms": {"A": {"energy, eV": 0.0, "form": "The guest lies off the sites, 1.99 Å from the nearest."}, "B": {"energy, eV": 0.99, "form": "The guest lies off the sites, 1.97 Å from the nearest. Empty or shared site: N (5.5 Å from the guest). An atom of N (4.6 Å from the guest) lies off the sites, 2.16 Å from an atom of Ta."}, "C": {"energy, eV": 3.13, "form": "The guest lies off the sites, 1.97 Å from the nearest. Empty or shared sites: N (3.1 Å from the guest), N (5.4 Å from the guest). An atom of N (4.2 Å from the guest) lies off the sites, 1.9 Å from an atom of Ta. An atom of N (4.5 Å from the guest) lies off the sites, 2.16 Å from an atom of Ta."}, "D": {"energy, eV": 0.74, "form": "The guest lies off the sites, 1.95 Å from the nearest. Empty or shared site: N (3.2 Å from the guest). An atom of N (4.6 Å from the guest) lies off the sites, 2.16 Å from an atom of Ta."}, "E": {"energy, eV": 1.92, "form": "The guest is on a site of N, 0.1 Å from its centre. An atom of N (3.1 Å from the guest) lies off the sites, 2.14 Å from an atom of Ta."}, "F": {"energy, eV": 4.53, "form": "The guest is on a site of N, 0.28 Å from its centre. Empty or shared site: N (2.8 Å from the guest). An atom of N (2.9 Å from the guest) lies off the sites, 1.92 Å from an atom of Ta. An atom of N (3.2 Å from the guest) lies off the sites, 2.14 Å from an atom of Ta."}, "G": {"energy, eV": 2.85, "form": "The guest is on a site of N, 0.04 Å from its centre. Empty or shared site: N (3.1 Å from the guest). An atom of N (3.1 Å from the guest) lies off the sites, 2.13 Å from an atom of Ta. An atom of N (3.2 Å from the guest) lies off the sites, 2.13 Å from an atom of Ta."}}, "hops": [{"from": "A", "to": "B", "in which": "an atom of N moves 3.11 Å", "top, eV": 3.33}, {"from": "B", "to": "C", "in which": "an atom of N moves 1.48 Å", "top, eV": 3.45}, {"from": "C", "to": "D", "in which": "an atom of N moves 1.76 Å", "top, eV": 3.29}, {"from": "D", "to": "E", "in which": "the guest moves 3.27 Å", "top, eV": 4.59}, {"from": "E", "to": "F", "in which": "an atom of N moves 1.62 Å", "top, eV": 4.84}, {"from": "F", "to": "G", "in which": "an atom of N moves 1.74 Å", "top, eV": 4.88}, {"from": "G", "to": "F", "in which": "an atom of N moves 1.74 Å", "top, eV": 4.88}, {"from": "F", "to": "E", "in which": "an atom of N moves 1.62 Å", "top, eV": 4.84}, {"from": "E", "to": "D", "in which": "the guest moves 3.27 Å", "top, eV": 4.59}, {"from": "D", "to": "C", "in which": "an atom of N moves 1.76 Å", "top, eV": 3.29}, {"from": "C", "to": "B", "in which": "an atom of N moves 1.48 Å", "top, eV": 3.45}, {"from": "B", "to": "A", "in which": "an atom of N moves 3.11 Å", "top, eV": 3.33}]}, "notes_on_the_results": {"doubts": ["In r²SCAN this ideal crystal would gain by forming vacancies at any chemical potentials, so a real one probably differs from it, and nothing is given for an equilibrium."]}, "run_times": ["r²SCAN relaxation of the perfect supercell, in our DFT code (112 atoms): 73 s on 16 vCPUs (AMD EPYC).", "r²SCAN single points at the full cutoff, on the fine mesh with a search for lower electronic states, and on the coarse mesh, in our DFT code (112 atoms): 1,028 s on 16 vCPUs (AMD EPYC).", "single points in PBEsol, RPBE, optB86b-vdW, in our DFT code (112 atoms): 108 s on 8 vCPUs (AMD EPYC).", "relaxations of a reference crystal or molecule in each functional, in our DFT code, 8 runs (1 to 8 atoms): 5 to 128 s each on 8 vCPUs (AMD EPYC).", "a search for forms and paths with the learned potential PET-MAD-S 1.6, which only proposes structures, 2 runs (113 atoms): 4,139 to 4,201 s each on 8 vCPUs (AMD EPYC, Intel Xeon).", "a stretch of the search for the lowest path, which is many r²SCAN relaxations and elastic bands, in our DFT code, 3 runs (113 atoms): 406 to 878 s each on one H100.", "a search for forms and paths with the learned potential PET-OMat-S 1.0, which only proposes structures (113 atoms): 4,135 s on 8 vCPUs (Intel Xeon).", "r²SCAN single points at the full cutoff, on the fine mesh with a search for lower electronic states, and on the coarse mesh, in our DFT code, 6 runs (113 atoms): 42 to 61 s each on one H100.", "single points in PBEsol, RPBE, optB86b-vdW, in our DFT code (113 atoms): 30 s on one H100."]}